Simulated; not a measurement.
{"material": "Immm V₃B₄(001) on P6₃/mmc GaS(0001)", "family": "metals on semiconductors and insulators", "design": {"substrate": "GaS", "film": "V3B4", "fit": 1}, "method": "One abrupt interface between two stoichiometric slabs in vacuum, at 0 K, with the film strained to the substrate. Indices are on the axes of each space group's standard setting. Each crystal was relaxed beforehand in r²SCAN+rVV10 in VASP. The learned potential PET-MAD ranked its faces and endings, and with D3 chose the arrangement, and but for magnetic metals and some other magnets set the film's thinning and inner displacements and each slab's far face, which DFT holds as they are. r²SCAN+rVV10 in our DFT code (PAW, 480 eV, dipole correction) relaxed up to 6 Å on each side of the interface, and the same atoms of each slab alone, for up to three pairs of endings. The values are those of the pair with the highest work of separation less the cost of its two cuts, which is the potential's less what the bare slabs gain in DFT. Band edges are those of the unstrained bulk crystals in HSE06, plus any spin–orbit shift from r²SCAN in VASP, lined up by the atoms' potentials in each slab's middle, and followed to the interface along any field there.", "check_against_measurements": {"summary": "The barriers were compared with published measurements on 249 pairs, whatever face was measured and with a pair's two barriers related by its measured gap, and were 0.45 eV off for electrons and 0.53 for holes (root mean square), with the largest misses on wide gaps. Their differences between two substrates under one metal beat predicting none, though for electrons only narrowly without the gaps of over 5 eV, but those between two metals on one substrate didn't: they were 0.44 eV off against 0.38, though 70% of those measured at 0.2 eV or more had the right sign. The works were compared with those of 62 pairs, mostly from liquid drops on ceramics or glass and then raised by 28% (the median by which the solid metals' calculated surface energies exceed their liquids' measured surface tensions), and were 0.76 J/m² too high on average, most of all on nitrides, SiC and diamond, and their differences were worse than predicting none (1.04 against 0.54 J/m²). The dipole is unchecked. Where two metals' barriers were calculated to differ by 0.65 eV or more, the measured difference was typically a third of that, so a ranking of metals is the calculation's, and may not hold in real contacts. The 25 electron barriers that were calculated at 0.6 eV or less, with 1.5 eV or more for holes, were 0.5 eV too low on average. About a fifth of the library was added after this comparison: most of its magnets, ordered alloys and semimetals, every crystal of over 24 atoms, and those with Pr, Nd or a noble gas. Eleven electron barriers with those metals, seven of them Cr's, were then 0.77 eV off, or 0.43 without Cr on BN, which was 2.2 eV too low. Three more were stopped unfinished.", "properties": {"electron barrier": {"bar": "missed, with an error in a change of substrate of 0.63 eV, against a bar of 0.40 and 1.31 for predicting no change", "least_change_taken_as_resolved": "0.65 eV"}, "hole barrier": {"bar": "missed, with an error in a change of substrate of 0.80 eV, against a bar of 0.40 and 1.71 for predicting no change", "least_change_taken_as_resolved": "0.8 eV"}}, "failed": {"a barrier's change between two metals on one substrate": "an error of 0.44 eV, against a bar of 0.40 and 0.38 for predicting no change", "work of separation": "an error in a change of 1.04 J/m², against a bar of 0.45 and 0.54 for predicting no change"}}, "known_limit": "Against measurements of liquid metals on crystals with a gap, this method's works of separation did worse than predicting no change. They are those of ideal, clean faces, and can be many times the measured ones, above all on diamond, SiC and nitrides.", "warnings": ["Nothing tests how far the two crystals would react in time, or whether this interface could be grown. Other faces, endings or oxygen contents can give very different values."], "substrate": {"formula": "GaS", "space_group": "P6_3/mmc", "lattice_lengths_A": [3.578, 3.578, 15.471], "face": "(0001)", "cells_in_the_ending": 1, "outer_planes_before_relaxing": "S, Ga at 1.1 Å", "on_the_relaxed_bare_face": "each element's outermost atom lies at a depth of 0.0 Å for S and 1.1 Å for Ga", "hse06_gap_eV": 2.28, "r2scan_rvv10_gap_without_spin_orbit_coupling_eV": 1.82, "spin_orbit_coupling_included": true, "bare_ionisation_energy_eV": 6.06, "bare_electron_affinity_eV": 3.79}, "film": {"formula": "V3B4", "space_group": "Immm", "lattice_lengths_A": [2.967, 3.022, 13.148], "face": "(001)", "cells_in_the_ending": 1, "outer_planes_before_relaxing": "V, B at 0.7 Å, B at 1.6 Å, V at 2.5 Å", "on_the_relaxed_bare_face": "each element's outermost atom lies at a depth of 0.0 Å for V and 0.5 Å for B", "note": "The lattice lengths are the unstrained crystal's, and the bare levels the strained film's.", "bare_work_function_eV": 3.97}, "fit": "6 cells of V₃B₄(001) on 5 of GaS(0001), with [010] along [1-100], in 55.4 Å² and 144 atoms; the film is strained by +2.5% and +0.5% in the plane and −0.5% along its normal", "values": {"electron_barrier_eV": 0.42, "hole_barrier_eV": 1.86, "work_of_separation_J_per_m2": 1.5, "shortest_distance_across_A": 2.35, "interface_dipole_eV": -0.23}, "standard_errors": {}, "definitions": {"electron_barrier_eV": "The substrate's conduction edge less the Fermi level.", "hole_barrier_eV": "The Fermi level less the substrate's valence edge.", "work_of_separation_J_per_m2": "The energy to part the interface into two relaxed slabs, with the film still strained.", "shortest_distance_across_A": "The shortest distance between an atom of the substrate and one of the film.", "interface_dipole_eV": "How far joining raises the film's levels against the substrate's, from where a common vacuum level puts them."}, "search": ["the learned potential PET-MAD, with D3's dispersion, relaxed 32 placings, and has a work of separation of 1.79 J/m² for this one", "GaS ends, before relaxing and in one cell of its face, in S, Ga at 1.1 Å", "V₃B₄ ends, before relaxing and in one cell of its face, in V, B at 0.7 Å, B at 1.6 Å, V at 2.5 Å"], "other_endings": [], "bonding": "shortest distance across 2.35 Å (V–S, the film's atom first); contacts within 1.17 times their covalent radii and 0.7 Å of both atoms' shortest: V–S 12.6 per nm² at 2.35–3.00 Å", "structure": {"cell_A": [[0.0, 6.198, 0.0], [-8.946, -3.099, 0.0], [0.0, 0.0, 48.0]], "symbols": "S Ga Ga S S Ga Ga S S Ga Ga S S Ga Ga S S Ga Ga S S Ga Ga S S Ga Ga S S Ga Ga S S Ga Ga S S Ga Ga S S Ga Ga S S Ga Ga S S Ga Ga S S Ga Ga S S Ga Ga S V B B V B B V V B B V B B V V B B V B B V V B B V B B V V B B V B B V V B B V B B V V B B V B B V V B B V B B V V B B V B B V V B B V B B V V B B V B B V V B B V B B V", "substrate_atoms": 60, "positions_from_the_learned_potential_A": [[-7.16, 2.07, 7.18], [-5.37, 1.04, 8.26], [-5.37, 1.03, 10.7], [-7.16, 2.07, 11.78], [-5.37, 1.03, 14.93], [-7.16, 2.07, 16.0], [-7.16, 2.07, 18.44], [-5.37, 1.03, 19.51], [-7.16, 2.07, 22.66], [-5.37, 1.03, 23.73], [-5.33, 1.04, 26.19], [-7.17, 2.06, 27.27], [-3.58, 2.07, 7.18], [-1.79, 1.04, 8.26], [-1.79, 1.03, 10.7], [-3.58, 2.07, 11.78], [-1.79, 1.03, 14.93], [-3.58, 2.07, 16.0], [-3.58, 2.07, 18.44], [-1.79, 1.03, 19.51], [-3.58, 2.07, 22.66], [-1.79, 1.04, 23.73], [-1.76, 1.03, 26.23], [-3.58, 2.09, 27.37], [-5.37, -1.03, 7.18], [-3.58, 4.13, 8.26], [-3.58, 4.13, 10.7], [-5.37, -1.03, 11.78], [-3.58, 4.13, 14.93], [-5.37, -1.03, 16.0], [-5.37, -1.03, 18.44], [-3.58, 4.13, 19.51], [-5.37, -1.03, 22.66], [-3.58, 4.13, 23.72], [-3.55, 4.11, 26.16], [-5.29, -1.01, 27.32], [-8.95, -1.03, 7.18], [-7.16, -2.06, 8.26], [-7.15, -2.07, 10.7], [-8.95, -1.03, 11.78], [-7.16, -2.07, 14.93], [-8.95, -1.03, 16.0], [-8.95, -1.03, 18.44], [-7.16, -2.07, 19.51], [-8.95, -1.03, 22.66], [-7.16, -2.06, 23.73], [-7.14, -2.05, 26.23], [-8.92, -0.98, 27.41], [-1.79, 5.17, 7.18], [-0.0, 4.13, 8.26], [-8.94, 1.03, 10.7], [-1.79, 5.16, 11.78], [0.0, 4.13, 14.93], [-1.79, 5.16, 16.0], [-1.79, 5.16, 18.44], [0.0, 4.13, 19.51], [-1.79, 5.16, 22.66], [-0.0, 4.12, 23.71], [-8.92, 1.0, 26.14], [-1.74, 5.14, 27.26], [-0.1, 0.52, 40.82], [-1.59, 5.16, 40.33], [-0.11, 5.17, 39.36], [-1.6, 0.52, 38.47], [-0.11, 5.17, 37.64], [-1.6, 5.17, 36.71], [-3.09, 0.52, 36.06], [-1.6, 2.07, 34.41], [-3.09, 0.52, 33.77], [-1.6, 0.52, 32.84], [-0.11, 5.17, 31.98], [-1.6, 0.54, 31.1], [-3.09, 0.5, 30.19], [-1.61, 5.16, 29.61], [-0.1, 3.62, 40.82], [-1.59, 2.06, 40.33], [-0.11, 2.07, 39.36], [-1.6, 3.62, 38.47], [-0.11, 2.07, 37.64], [-1.6, 2.07, 36.71], [-3.09, 3.62, 36.06], [-1.6, 5.17, 34.41], [-3.09, 3.62, 33.77], [-1.6, 3.61, 32.84], [-0.11, 2.07, 32.0], [-1.6, 3.6, 31.11], [-3.09, 3.63, 30.2], [-1.58, 2.07, 29.54], [-3.09, 0.52, 40.82], [-4.58, -1.04, 40.33], [-3.09, -1.03, 39.36], [-4.58, 0.52, 38.47], [-3.09, -1.03, 37.64], [-4.58, -1.03, 36.71], [-6.07, 0.52, 36.06], [-4.58, 2.07, 34.41], [-6.07, 0.52, 33.77], [-4.58, 0.52, 32.84], [-3.09, -1.03, 31.98], [-4.58, 0.52, 31.12], [-6.07, 0.52, 30.19], [-4.62, -1.03, 29.61], [-3.09, 3.62, 40.82], [-4.58, 2.06, 40.33], [-3.09, 2.07, 39.36], [-4.58, 3.62, 38.47], [-3.09, 2.07, 37.64], [-4.58, 2.07, 36.71], [-6.07, 3.62, 36.06], [-4.58, -1.03, 34.41], [-6.07, 3.62, 33.77], [-4.58, 3.62, 32.84], [-3.09, 2.07, 31.99], [-4.58, 3.62, 31.12], [-6.07, 3.61, 30.19], [-4.54, 2.07, 29.61], [-6.07, 0.52, 40.82], [-7.56, -1.04, 40.33], [-6.07, -1.03, 39.36], [-7.56, 0.52, 38.47], [-6.07, -1.03, 37.64], [-7.56, -1.03, 36.71], [-0.11, 3.62, 36.06], [-7.56, 2.07, 34.41], [-0.11, 3.62, 33.77], [-7.56, 0.52, 32.84], [-6.07, -1.03, 31.99], [-7.56, 0.5, 31.11], [-0.11, 3.63, 30.19], [-7.59, -1.03, 29.57], [-6.07, 3.62, 40.82], [-7.56, 2.06, 40.33], [-6.07, 2.07, 39.36], [-7.56, -2.58, 38.47], [-6.07, 2.07, 37.64], [-7.56, 2.07, 36.71], [-0.11, 0.52, 36.06], [-7.56, -1.03, 34.41], [-0.11, 0.52, 33.77], [-7.56, -2.58, 32.84], [-6.07, 2.07, 31.98], [-7.56, -2.57, 31.11], [-0.11, 0.5, 30.19], [-7.54, 2.07, 29.61]], "relaxed_positions_A": [[-7.16, 2.07, 7.18], [-5.37, 1.04, 8.26], [-5.37, 1.03, 10.7], [-7.16, 2.07, 11.78], [-5.37, 1.03, 14.93], [-7.16, 2.07, 16.0], [-7.16, 2.07, 18.44], [-5.37, 1.03, 19.51], [-7.16, 2.07, 22.66], [-5.37, 1.03, 23.73], [-5.35, 1.01, 26.16], [-7.18, 2.04, 27.27], [-3.58, 2.07, 7.18], [-1.79, 1.04, 8.26], [-1.79, 1.03, 10.7], [-3.58, 2.07, 11.78], [-1.79, 1.03, 14.93], [-3.58, 2.07, 16.0], [-3.58, 2.07, 18.44], [-1.79, 1.03, 19.51], [-3.58, 2.07, 22.66], [-1.79, 1.04, 23.76], [-1.77, 1.01, 26.23], [-3.62, 2.09, 27.36], [-5.37, -1.03, 7.18], [-3.58, 4.13, 8.26], [-3.58, 4.13, 10.7], [-5.37, -1.03, 11.78], [-3.58, 4.13, 14.93], [-5.37, -1.03, 16.0], [-5.37, -1.03, 18.44], [-3.58, 4.13, 19.51], [-5.37, -1.03, 22.66], [-3.57, 4.13, 23.72], [-3.59, 4.1, 26.14], [-5.32, -1.03, 27.31], [-8.95, -1.03, 7.18], [-7.16, -2.06, 8.26], [-7.15, -2.07, 10.7], [-8.95, -1.03, 11.78], [-7.16, -2.07, 14.93], [-8.95, -1.03, 16.0], [-8.95, -1.03, 18.44], [-7.16, -2.07, 19.51], [-8.95, -1.03, 22.66], [-7.16, -2.06, 23.75], [-7.18, -2.09, 26.2], [-8.92, -0.96, 27.45], [-1.79, 5.17, 7.18], [-0.0, 4.13, 8.26], [-8.94, 1.03, 10.7], [-1.79, 5.16, 11.78], [0.0, 4.13, 14.93], [-1.79, 5.16, 16.0], [-1.79, 5.16, 18.44], [0.0, 4.13, 19.51], [-1.79, 5.16, 22.66], [-0.0, 4.13, 23.72], [-8.94, 0.99, 26.14], [-1.77, 5.12, 27.26], [-0.11, 0.52, 40.84], [-1.6, 5.16, 40.34], [-0.11, 5.17, 39.38], [-1.6, 0.52, 38.48], [-0.11, 5.17, 37.65], [-1.6, 5.17, 36.72], [-3.09, 0.52, 36.07], [-1.6, 2.07, 34.42], [-3.09, 0.52, 33.77], [-1.6, 0.52, 32.84], [-0.11, 5.17, 32.0], [-1.6, 0.52, 31.1], [-3.09, 0.5, 30.2], [-1.61, 5.16, 29.6], [-0.11, 3.62, 40.84], [-1.6, 2.06, 40.34], [-0.11, 2.07, 39.38], [-1.6, 3.62, 38.48], [-0.11, 2.07, 37.65], [-1.6, 2.07, 36.72], [-3.09, 3.62, 36.07], [-1.6, 5.17, 34.42], [-3.09, 3.62, 33.77], [-1.6, 3.61, 32.84], [-0.11, 2.07, 32.0], [-1.6, 3.61, 31.09], [-3.09, 3.64, 30.2], [-1.58, 2.06, 29.56], [-3.09, 0.52, 40.84], [-4.58, -1.04, 40.34], [-3.09, -1.03, 39.38], [-4.58, 0.52, 38.48], [-3.09, -1.03, 37.65], [-4.58, -1.03, 36.72], [-6.07, 0.52, 36.07], [-4.58, 2.07, 34.42], [-6.07, 0.52, 33.77], [-4.58, 0.52, 32.84], [-3.09, -1.03, 32.0], [-4.58, 0.52, 31.1], [-6.07, 0.53, 30.2], [-4.62, -1.03, 29.6], [-3.09, 3.62, 40.84], [-4.58, 2.06, 40.34], [-3.09, 2.07, 39.38], [-4.58, 3.62, 38.48], [-3.09, 2.07, 37.65], [-4.58, 2.07, 36.72], [-6.07, 3.62, 36.07], [-4.58, -1.03, 34.42], [-6.07, 3.62, 33.77], [-4.58, 3.62, 32.84], [-3.09, 2.07, 32.0], [-4.59, 3.62, 31.1], [-6.08, 3.61, 30.19], [-4.53, 2.08, 29.59], [-6.07, 0.52, 40.84], [-7.56, -1.04, 40.34], [-6.07, -1.03, 39.38], [-7.56, 0.52, 38.48], [-6.07, -1.03, 37.65], [-7.56, -1.03, 36.72], [-0.11, 3.62, 36.07], [-7.56, 2.07, 34.42], [-0.11, 3.62, 33.77], [-7.56, 0.52, 32.84], [-6.07, -1.03, 32.0], [-7.56, 0.51, 31.1], [-0.11, 3.64, 30.21], [-7.6, -1.03, 29.58], [-6.07, 3.62, 40.84], [-7.56, 2.06, 40.34], [-6.07, 2.07, 39.38], [-7.56, -2.58, 38.48], [-6.07, 2.07, 37.65], [-7.56, 2.07, 36.72], [-0.11, 0.52, 36.07], [-7.56, -1.03, 34.42], [-0.11, 0.52, 33.77], [-7.56, -2.58, 32.84], [-6.07, 2.07, 32.0], [-7.56, -2.58, 31.1], [-0.11, 0.49, 30.2], [-7.54, 2.06, 29.6]], "largest_force_eV_per_A": 0.031}, "run_times": ["structure search with the learned potential PET-MAD and D3 (144 atoms): 219 s on 16 vCPUs (AMD EPYC).", "r²SCAN+rVV10 potentials and edges of a bulk crystal in our DFT code (8 atoms): 5 s on 16 vCPUs (AMD EPYC).", "HSE06 band edges of a bulk crystal in our DFT code (8 atoms): 5 s on 16 vCPUs (AMD EPYC).", "r²SCAN+rVV10 relaxation of a slab in our DFT code, 3 runs (60 to 144 atoms): 20 to 588 s each on 16 vCPUs (AMD EPYC, Intel Xeon).", "r²SCAN+rVV10 single point of a slab in our DFT code, 3 runs (60 to 144 atoms): 48 to 427 s each on 16 vCPUs (Intel Xeon)."]}